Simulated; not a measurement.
{"material": "F-43m GaSb(110) on P2₁/m HfS₃(001)", "family": "junctions of semiconductors and insulators", "design": {"substrate": "HfS3", "film": "GaSb", "fit": 1}, "method": "One abrupt interface between two stoichiometric slabs in vacuum, at 0 K, with the film strained to the substrate. Indices are on the axes of each space group's standard setting. Each crystal was relaxed beforehand in r²SCAN+rVV10 in VASP. The learned potential PET-MAD ranked its faces and endings, and with D3 chose the arrangement, and but for magnetic metals and some other magnets set the film's thinning and inner displacements and each slab's far face, which DFT holds as they are. r²SCAN+rVV10 in our DFT code (PAW, 480 eV, dipole correction) relaxed up to 6 Å on each side of the interface, and the same atoms of each slab alone, for up to three pairs of endings. The values are those of the pair with the highest work of separation less the cost of its two cuts, which is the potential's less what the bare slabs gain in DFT. Band edges are those of the unstrained bulk crystals in HSE06, plus any spin–orbit shift from r²SCAN in VASP, lined up by the atoms' potentials in each slab's middle, and followed to the interface along any field there.", "check_against_measurements": {"summary": "The valence offsets were compared with published measurements on 103 pairs, whatever face was measured, and the conduction offsets on 40, many of them derived from measured gaps. They were 0.91 and 0.93 eV off (root mean square). Half of the valence offsets were within 0.38 eV, but 19 missed by over 1 eV, and the worst by 3.9 eV. Sorted afterwards, those with a face that is said to be made neutral by a partly filled plane, or with a warning of a field, did no better than predicting no change, and those with a gap of over 6 eV were about 1.2 eV off. The work and the dipole are unchecked. About a fifth of the library was added after this comparison: most of its magnets, ordered alloys and semimetals, every crystal of over 24 atoms, and those with Pr, Nd or a noble gas.", "properties": {"valence offset": {"bar": "missed, with a mean error in a change of 0.92 eV, against a bar of 0.35 and 1.76 for predicting no change", "least_change_taken_as_resolved": "0.95 eV"}, "conduction offset": {"bar": "missed, with a mean error in a change of 0.70 eV, against a bar of 0.35 and 1.42 for predicting no change", "least_change_taken_as_resolved": "0.95 eV"}}}, "known_limit": "Our DFT code often warns that a k-mesh, which is shifted off Γ, lacks the crystal's symmetry. For 107 bulk crystals with that warning, the HSE06 gaps were within 0.1 eV of VASP's. Its effect on the slabs is untested.", "warnings": ["Nothing tests how far the two crystals would react in time, or whether this interface could be grown. Other faces, endings or oxygen contents can give very different values."], "caution": "Some of these results are doubtful; see the notes after them.", "substrate": {"formula": "HfS3", "space_group": "P2_1/m", "lattice_lengths_A": [5.096, 3.591, 8.996], "face": "(001)", "cells_in_the_ending": 1, "outer_planes_before_relaxing": "S₂, Hf at 1.6 Å, S at 2.5 Å", "on_the_relaxed_bare_face": "each element's outermost atom lies at a depth of 0.0 Å for S and 1.6 Å for Hf", "hse06_gap_eV": 1.94, "r2scan_rvv10_gap_without_spin_orbit_coupling_eV": 1.41, "spin_orbit_coupling_included": true, "bare_ionisation_energy_eV": 6.54, "bare_electron_affinity_eV": 4.6}, "film": {"formula": "GaSb", "space_group": "F-43m", "lattice_lengths_A": [6.11, 6.11, 6.11], "face": "(110)", "cells_in_the_ending": 1, "outer_planes_before_relaxing": "GaSb, GaSb at 2.2 Å", "on_the_relaxed_bare_face": "each element's outermost atom lies at a depth of 0.0 Å for Sb and 0.8 Å for Ga", "note": "The lattice lengths are the unstrained crystal's, and the bare levels the strained film's.", "hse06_gap_eV": 0.61, "r2scan_rvv10_gap_without_spin_orbit_coupling_eV": 0.49, "spin_orbit_coupling_included": true, "bare_ionisation_energy_eV": 4.62, "bare_electron_affinity_eV": 4.01}, "fit": "2 cells of GaSb(110) on 3 of HfS₃(001), with [001] along [1-10], in 54.9 Å² and 116 atoms; the film is strained by +2.1% and +1.8% in the plane and −0.9% along its normal", "values": {"valence_offset_eV": 1.11, "conduction_offset_eV": -0.21, "work_of_separation_J_per_m2": 0.24, "shortest_distance_across_A": 2.43, "interface_dipole_eV": -0.8, "alignment": "straddling (type I), with the lower conduction edge in GaSb and the higher valence edge in GaSb"}, "standard_errors": {}, "definitions": {"valence_offset_eV": "The film's valence edge less the substrate's.", "conduction_offset_eV": "The film's conduction edge less the substrate's.", "work_of_separation_J_per_m2": "The energy to part the interface into two relaxed slabs, with the film still strained.", "shortest_distance_across_A": "The shortest distance between an atom of the substrate and one of the film.", "interface_dipole_eV": "How far joining raises the film's levels against the substrate's, from where a common vacuum level puts them."}, "search": ["the learned potential PET-MAD, with D3's dispersion, relaxed 32 placings, and has a work of separation of 0.32 J/m² for this one", "HfS₃ ends, before relaxing and in one cell of its face, in S₂, Hf at 1.6 Å, S at 2.5 Å", "GaSb ends, before relaxing and in one cell of its face, in GaSb, GaSb at 2.2 Å"], "other_endings": [], "bonding": "shortest distance across 2.43 Å (Ga–S, the film's atom first); contacts within 1.17 times their covalent radii and 0.7 Å of both atoms' shortest: Ga–S 3.6 per nm² at 2.43–2.49 Å, Sb–S 3.6 per nm² at 2.51–2.77 Å", "structure": {"cell_A": [[3.591, 5.096, 0.0], [-7.182, 5.096, 0.0], [0.0, 0.0, 60.48]], "symbols": "S S Hf S S Hf S S S S Hf S S Hf S S S S Hf S S Hf S S S S Hf S S Hf S S S S Hf S S Hf S S S S Hf S S Hf S S S S Hf S S Hf S S S S Hf S S Hf S S S S Hf S S Hf S S Ga Sb Ga Sb Ga Sb Ga Sb Ga Sb Ga Sb Ga Sb Ga Sb Ga Sb Ga Sb Ga Sb Ga Sb Ga Sb Ga Sb Ga Sb Ga Sb Ga Sb Ga Sb Ga Sb Ga Sb Ga Sb Ga Sb", "substrate_atoms": 72, "positions_from_the_learned_potential_A": [[-6.28, 4.94, 6.51], [-2.7, 7.01, 6.52], [-0.9, 5.97, 8.07], [-4.49, 3.43, 8.97], [-2.69, 5.97, 9.92], [-2.69, 8.52, 10.82], [-0.9, 7.48, 12.36], [-4.49, 4.45, 12.38], [-2.69, 6.12, 15.42], [-2.69, 8.19, 15.43], [-0.9, 7.15, 16.98], [-4.49, 4.6, 17.88], [-2.69, 7.15, 18.83], [-6.28, 4.6, 19.73], [-4.49, 3.56, 21.28], [-0.9, 5.63, 21.29], [-2.69, 7.3, 24.34], [-2.69, 9.37, 24.35], [-4.49, 3.23, 25.9], [-0.87, 5.76, 26.85], [-2.71, 8.33, 27.74], [-2.67, 5.72, 28.66], [-4.5, 4.7, 30.21], [-0.93, 7.07, 30.04], [0.9, 4.94, 6.51], [0.89, 1.92, 6.52], [-4.49, 5.97, 8.07], [-4.49, 8.52, 8.97], [-6.29, 5.97, 9.92], [0.9, 3.42, 10.82], [-4.49, 7.48, 12.36], [2.69, 4.45, 12.38], [-6.28, 6.12, 15.42], [0.9, 3.1, 15.43], [-4.49, 7.15, 16.98], [2.69, 4.6, 17.88], [0.9, 2.05, 18.83], [0.9, 4.6, 19.73], [-4.49, 8.65, 21.28], [-4.49, 5.63, 21.29], [0.9, 2.2, 24.34], [0.9, 4.28, 24.35], [-4.49, 8.33, 25.9], [-4.48, 5.78, 26.85], [0.92, 3.23, 27.74], [-6.31, 5.82, 28.66], [2.7, 4.53, 30.08], [-4.46, 6.82, 30.25], [-2.69, 4.94, 6.51], [-2.7, 1.92, 6.52], [-0.9, 0.88, 8.07], [-0.9, 3.43, 8.97], [0.9, 5.97, 9.92], [-2.69, 3.42, 10.82], [-0.9, 2.38, 12.36], [-0.9, 4.45, 12.38], [0.9, 6.12, 15.42], [-2.69, 3.1, 15.43], [-0.9, 2.05, 16.98], [-0.9, 4.6, 17.88], [-2.69, 2.05, 18.83], [-2.69, 4.6, 19.73], [-0.9, 3.56, 21.28], [2.69, 5.63, 21.29], [-2.69, 2.2, 24.34], [-2.69, 4.28, 24.35], [-0.9, 3.23, 25.9], [-0.92, 0.7, 26.84], [-2.7, 3.22, 27.74], [0.92, 5.78, 28.71], [-0.87, 4.19, 30.14], [-0.88, 2.05, 30.17], [-3.75, 7.45, 53.21], [-1.22, 7.21, 53.97], [-4.02, 3.24, 51.68], [-4.93, 5.77, 51.58], [-0.41, 4.54, 49.45], [-1.31, 7.08, 49.47], [-4.01, 3.26, 47.32], [-1.33, 3.24, 47.32], [-0.42, 4.53, 45.18], [-1.33, 7.06, 45.18], [-4.01, 3.26, 43.04], [-1.33, 3.24, 43.04], [-0.42, 4.53, 40.9], [-1.33, 7.06, 40.9], [-4.01, 3.26, 38.76], [-1.33, 3.24, 38.76], [-0.42, 4.54, 36.64], [-1.33, 7.05, 36.6], [-3.95, 3.3, 34.54], [-1.31, 3.23, 34.49], [-0.4, 4.54, 32.43], [-1.33, 6.97, 32.52], [-0.16, 4.9, 53.21], [2.37, 4.67, 53.97], [-0.43, 0.69, 51.68], [-1.34, 3.22, 51.58], [-4.0, 7.09, 49.45], [2.28, 4.53, 49.47], [-0.42, 0.71, 47.32], [-4.92, 5.79, 47.32], [-4.01, 7.08, 45.18], [2.26, 4.51, 45.18], [-0.42, 0.71, 43.04], [-4.92, 5.79, 43.04], [-4.01, 7.08, 40.9], [2.26, 4.51, 40.9], [-0.42, 0.71, 38.76], [-4.92, 5.79, 38.76], [-4.01, 7.07, 36.63], [2.25, 4.49, 36.62], [-0.36, 0.78, 34.61], [-4.92, 5.76, 34.5], [-3.96, 7.2, 32.56], [2.25, 4.53, 32.57]], "relaxed_positions_A": [[-6.28, 4.94, 6.51], [-2.7, 7.01, 6.52], [-0.9, 5.97, 8.07], [-4.49, 3.43, 8.97], [-2.69, 5.97, 9.92], [-2.69, 8.52, 10.82], [-0.9, 7.48, 12.36], [-4.49, 4.45, 12.38], [-2.69, 6.12, 15.42], [-2.69, 8.19, 15.43], [-0.9, 7.15, 16.98], [-4.49, 4.6, 17.88], [-2.69, 7.15, 18.83], [-6.28, 4.6, 19.73], [-4.49, 3.56, 21.28], [-0.9, 5.63, 21.29], [-2.69, 7.3, 24.34], [-2.69, 9.37, 24.35], [-4.49, 3.23, 25.9], [-0.87, 5.75, 26.79], [-2.72, 8.33, 27.74], [-2.65, 5.71, 28.66], [-4.49, 4.65, 30.16], [-0.91, 6.99, 29.89], [0.9, 4.94, 6.51], [0.89, 1.92, 6.52], [-4.49, 5.97, 8.07], [-4.49, 8.52, 8.97], [-6.29, 5.97, 9.92], [0.9, 3.42, 10.82], [-4.49, 7.48, 12.36], [2.69, 4.45, 12.38], [-6.28, 6.12, 15.42], [0.9, 3.1, 15.43], [-4.49, 7.15, 16.98], [2.69, 4.6, 17.88], [0.9, 2.05, 18.83], [0.9, 4.6, 19.73], [-4.49, 8.65, 21.28], [-4.49, 5.63, 21.29], [0.9, 2.2, 24.34], [0.9, 4.28, 24.35], [-4.49, 8.33, 25.9], [-4.51, 5.8, 26.86], [0.91, 3.23, 27.76], [-6.32, 5.83, 28.73], [2.67, 4.49, 30.18], [-4.42, 6.77, 30.32], [-2.69, 4.94, 6.51], [-2.7, 1.92, 6.52], [-0.9, 0.88, 8.07], [-0.9, 3.43, 8.97], [0.9, 5.97, 9.92], [-2.69, 3.42, 10.82], [-0.9, 2.38, 12.36], [-0.9, 4.45, 12.38], [0.9, 6.12, 15.42], [-2.69, 3.1, 15.43], [-0.9, 2.05, 16.98], [-0.9, 4.6, 17.88], [-2.69, 2.05, 18.83], [-2.69, 4.6, 19.73], [-0.9, 3.56, 21.28], [2.69, 5.63, 21.29], [-2.69, 2.2, 24.34], [-2.69, 4.28, 24.35], [-0.9, 3.23, 25.9], [-0.89, 0.69, 26.86], [-2.68, 3.22, 27.72], [0.88, 5.78, 28.73], [-0.9, 4.26, 30.2], [-0.9, 2.09, 30.24], [-3.77, 7.51, 53.4], [-1.24, 7.28, 54.16], [-4.04, 3.3, 51.86], [-4.95, 5.83, 51.77], [-0.43, 4.6, 49.64], [-1.33, 7.14, 49.66], [-4.03, 3.32, 47.5], [-1.35, 3.3, 47.5], [-0.44, 4.59, 45.36], [-1.35, 7.12, 45.36], [-4.03, 3.32, 43.22], [-1.35, 3.3, 43.22], [-0.44, 4.59, 41.08], [-1.35, 7.12, 41.08], [-4.03, 3.32, 38.94], [-1.35, 3.3, 38.94], [-0.43, 4.56, 36.78], [-1.39, 7.06, 36.92], [-4.05, 3.28, 34.88], [-1.39, 3.34, 34.6], [-0.57, 4.83, 32.54], [-1.24, 7.37, 32.62], [-0.18, 4.96, 53.4], [2.36, 4.73, 54.16], [-0.45, 0.75, 51.86], [-1.36, 3.28, 51.77], [-4.02, 7.15, 49.64], [2.26, 4.59, 49.66], [-0.44, 0.77, 47.5], [-4.94, 5.85, 47.5], [-4.03, 7.14, 45.36], [2.24, 4.58, 45.36], [-0.44, 0.77, 43.22], [-4.94, 5.85, 43.22], [-4.03, 7.14, 41.08], [2.24, 4.58, 41.08], [-0.44, 0.77, 38.94], [-4.94, 5.85, 38.94], [-4.07, 7.16, 36.79], [2.25, 4.61, 36.74], [-0.4, 0.87, 34.6], [-4.93, 5.79, 34.66], [-3.86, 7.2, 32.71], [2.12, 4.48, 32.63]], "largest_force_eV_per_A": 0.033}, "notes_on_the_results": {"warnings": ["The crystals have begun to react or mix, and the values include that. These atoms have lost at least half of their shortest bonds to their own crystal, and are bonded to the other: 1 S of HfS₃ (from S to Sb)."]}, "run_times": ["structure search with the learned potential PET-MAD and D3 (116 atoms): 178 s on 16 vCPUs (AMD EPYC).", "r²SCAN+rVV10 potentials and edges of a bulk crystal in our DFT code, 2 runs (2 to 8 atoms): 4 to 7 s each on 16 vCPUs (AMD EPYC, Intel Xeon).", "HSE06 band edges of a bulk crystal in our DFT code, 2 runs (2 to 8 atoms): 8 to 13 s each on 16 vCPUs (AMD EPYC, Intel Xeon).", "r²SCAN+rVV10 relaxation of a slab in our DFT code, 3 runs (44 to 116 atoms): 68 to 1,065 s each on 16 vCPUs (AMD EPYC).", "r²SCAN+rVV10 single point of a slab in our DFT code, 3 runs (44 to 116 atoms): 38 to 254 s each on 16 vCPUs (AMD EPYC)."]}